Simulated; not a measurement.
{"series": "The (001) films of WSi2 (C11b) with both faces ending in Si that, as cut, lies 1.29 Å above the next layer, of W", "what_changes": "the thickness", "about": "These values are gathered from the members' own records, and the series may have further members that aren't given here. A pair of members is compared in the methods that have both. The methods disagree on it if two put it in opposite orders, each by more than any stated margin, and it's otherwise too close to tell if one is within that margin. Signs are counted likewise. A percentage is null where the mean size is within the margin. Agreement between methods doesn't show that they're right.", "quantities": [{"quantity": "the ballistic conductance per area along [010], in 1/(fΩ m²)", "methods_and_checks": ["Plane-wave DFT in VASP, for perfect, free-standing cuts through the crystal, relaxed in r²SCAN in their shortest repeat, and scaled to each other method's lattice. PBEsol+SOC has spin–orbit coupling. Sizes are nominal. The ballistic conductance counts the open channels at 300 K, and isn't a resistivity. It hasn't been checked against measurements."], "members": [{"member": "0.39 nm, of WSi2", "note": "A start with moments didn't settle or gave no result, so a lower magnetic state may be missed.", "r²SCAN": 1.49, "PBEsol": 1.56, "RPBE": 1.45, "PBEsol+SOC": 1.28}, {"member": "0.78 nm, of W2Si4", "r²SCAN": 0.436, "PBEsol": 0.706, "RPBE": 0.636, "PBEsol+SOC": 0.609}, {"member": "1.17 nm, of W3Si6", "r²SCAN": 0.32, "PBEsol": 0.408, "RPBE": 0.393, "PBEsol+SOC": 0.381}, {"member": "1.95 nm, of W5Si10", "r²SCAN": 0.227, "PBEsol": 0.261, "RPBE": 0.25, "PBEsol+SOC": 0.24}, {"member": "3.12 nm, of W8Si16", "r²SCAN": 0.199, "PBEsol": 0.216, "RPBE": 0.206, "PBEsol+SOC": 0.21}], "agreement": {"margin": 0.004, "all methods": {"on_each_member's_sign": {"agree": 5, "disagree": 0}, "on_each_pair's_order": {"agree": 10, "disagree": 0}}, "PBEsol against r²SCAN": {"on_each_member's_sign": {"agree": 5, "disagree": 0}, "on_each_pair's_order": {"agree": 10, "disagree": 0}, "mean_difference": 0.0958, "mean_absolute_difference_as_percent_of_the_mean_size": 17.9, "mean_absolute_difference_in_changes_between_members_as_percent_of_their_mean_size": 20.1}, "RPBE against r²SCAN": {"on_each_member's_sign": {"agree": 5, "disagree": 0}, "on_each_pair's_order": {"agree": 10, "disagree": 0}, "mean_difference": 0.0526, "mean_absolute_difference_as_percent_of_the_mean_size": 12.8, "mean_absolute_difference_in_changes_between_members_as_percent_of_their_mean_size": 19.6}, "PBEsol+SOC against r²SCAN": {"on_each_member's_sign": {"agree": 5, "disagree": 0}, "on_each_pair's_order": {"agree": 10, "disagree": 0}, "mean_difference": 0.0096, "mean_absolute_difference_as_percent_of_the_mean_size": 17.5, "mean_absolute_difference_in_changes_between_members_as_percent_of_their_mean_size": 29.2}}}, {"quantity": "the ballistic conductance per area along [110], in 1/(fΩ m²)", "methods_and_checks": ["Plane-wave DFT in VASP, for perfect, free-standing cuts through the crystal, relaxed in r²SCAN in their shortest repeat, and scaled to each other method's lattice. PBEsol+SOC has spin–orbit coupling. Sizes are nominal. The ballistic conductance counts the open channels at 300 K, and isn't a resistivity. It hasn't been checked against measurements."], "members": [{"member": "0.39 nm, of WSi2", "note": "A start with moments didn't settle or gave no result, so a lower magnetic state may be missed.", "r²SCAN": 1.43, "PBEsol": 1.5, "RPBE": 1.4, "PBEsol+SOC": 1.15}, {"member": "0.78 nm, of W2Si4", "r²SCAN": 0.42, "PBEsol": 0.663, "RPBE": 0.605, "PBEsol+SOC": 0.567}, {"member": "1.17 nm, of W3Si6", "r²SCAN": 0.323, "PBEsol": 0.414, "RPBE": 0.403, "PBEsol+SOC": 0.376}, {"member": "1.95 nm, of W5Si10", "r²SCAN": 0.221, "PBEsol": 0.26, "RPBE": 0.244, "PBEsol+SOC": 0.236}, {"member": "3.12 nm, of W8Si16", "r²SCAN": 0.197, "PBEsol": 0.217, "RPBE": 0.204, "PBEsol+SOC": 0.209}], "agreement": {"margin": 0.004, "all methods": {"on_each_member's_sign": {"agree": 5, "disagree": 0}, "on_each_pair's_order": {"agree": 10, "disagree": 0}}, "PBEsol against r²SCAN": {"on_each_member's_sign": {"agree": 5, "disagree": 0}, "on_each_pair's_order": {"agree": 10, "disagree": 0}, "mean_difference": 0.0926, "mean_absolute_difference_as_percent_of_the_mean_size": 17.9, "mean_absolute_difference_in_changes_between_members_as_percent_of_their_mean_size": 18.7}, "RPBE against r²SCAN": {"on_each_member's_sign": {"agree": 5, "disagree": 0}, "on_each_pair's_order": {"agree": 10, "disagree": 0}, "mean_difference": 0.053, "mean_absolute_difference_as_percent_of_the_mean_size": 12.5, "mean_absolute_difference_in_changes_between_members_as_percent_of_their_mean_size": 18.9}, "PBEsol+SOC against r²SCAN": {"on_each_member's_sign": {"agree": 5, "disagree": 0}, "on_each_pair's_order": {"agree": 10, "disagree": 0}, "mean_difference": -0.0106, "mean_absolute_difference_as_percent_of_the_mean_size": 19.6, "mean_absolute_difference_in_changes_between_members_as_percent_of_their_mean_size": 33.6}}}, {"quantity": "the excess energy over the bulk and any surplus element, for the nominal surface, as a mean of both faces, in J/m²", "methods_and_checks": ["Plane-wave DFT in VASP, for perfect, free-standing cuts through the crystal, relaxed in r²SCAN in their shortest repeat, and scaled to each other method's lattice. PBEsol+SOC has spin–orbit coupling. Sizes are nominal. The ballistic conductance counts the open channels at 300 K, and isn't a resistivity. It hasn't been checked against measurements."], "members": [{"member": "0.39 nm, of WSi2", "note": "A start with moments didn't settle or gave no result, so a lower magnetic state may be missed.", "r²SCAN": 2.59, "PBEsol": 2.69, "RPBE": 2.24}, {"member": "0.78 nm, of W2Si4", "r²SCAN": 2.61, "PBEsol": 2.75, "RPBE": 2.29}, {"member": "1.17 nm, of W3Si6", "r²SCAN": 2.68, "PBEsol": 2.82, "RPBE": 2.36}, {"member": "1.95 nm, of W5Si10", "r²SCAN": 2.68, "PBEsol": 2.82, "RPBE": 2.36}, {"member": "3.12 nm, of W8Si16", "r²SCAN": 2.68, "PBEsol": 2.82, "RPBE": 2.36}], "agreement": {"margin": 0.03, "all methods": {"on_each_member's_sign": {"agree": 5, "disagree": 0}, "on_each_pair's_order": {"agree": 6, "disagree": 0, "too_close_to_tell": 4}}, "PBEsol against r²SCAN": {"on_each_member's_sign": {"agree": 5, "disagree": 0}, "on_each_pair's_order": {"agree": 6, "disagree": 0, "too_close_to_tell": 4}, "mean_difference": 0.132, "mean_absolute_difference_as_percent_of_the_mean_size": 5.0, "mean_absolute_difference_in_changes_between_members_as_percent_of_their_mean_size": 32.0}, "RPBE against r²SCAN": {"on_each_member's_sign": {"agree": 5, "disagree": 0}, "on_each_pair's_order": {"agree": 6, "disagree": 0, "too_close_to_tell": 4}, "mean_difference": -0.326, "mean_absolute_difference_as_percent_of_the_mean_size": 12.3, "mean_absolute_difference_in_changes_between_members_as_percent_of_their_mean_size": 24.0}}}]}